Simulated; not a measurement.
{"series": "Adsorption of the compounds MCl4 on bare α-quartz SiO₂(0001), closed by siloxane bridges, beyond DFT", "what_changes": "the central atom M", "about": "These values are gathered from the members' own records, and the series may have further members that aren't given here. A pair of members is compared in the methods that have both. The methods disagree on it if two put it in opposite orders, each by more than any stated margin, and it's otherwise too close to tell if one is within that margin. Signs are counted likewise. A percentage is null where the mean size is within the margin. Agreement between methods doesn't show that they're right.", "quantities": [{"quantity": "adsorption energy, in eV", "methods_and_checks": ["Plane-wave PAW DFT, with one adsorbate in a periodic slab's cell. A learned potential proposed the poses, r²SCAN+rVV10 relaxed the best, and the other functionals took its lowest structure, which they relaxed again on metals and left as it was elsewhere, so another form may be lower in them. Each value is for the lowest structure found in which the adsorbate stays whole, counted from the clean slab and the free adsorbate, and is negative for binding. A member that reacted in every start, or in effect in its lowest structure, is missing. Reactions weren't searched for and no barrier was calculated, so a member with no remark on a lower product may be only metastable too. Members can also differ in their cell, as each one's coverage shows, and unlike surfaces in their slab's thickness and in how fully they're ended. The methods beyond DFT are single points on r²SCAN+rVV10's structures. The RPA takes the whole slab and PBEsol's orbitals, and rSE adds renormalised single excitations. A CCSD(T)-corrected value is RPA+rSE's on the slab, or failing that r²SCAN+rVV10's, plus CCSD(T)'s difference from it on a capped cluster."], "members": [{"member": "SiCl4", "note": "0.7 per nm²; no bond to the surface; in r²SCAN+rVV10 its class is unchecked against measurements; in CCSD(T) its class is unchecked against measurements", "CCSD(T)-corrected": -0.3, "RPA+rSE": -0.31, "RPA": -0.25, "r²SCAN+rVV10": -0.34, "rev-vdW-DF2": -0.3, "RPBE-D3": -0.36, "HSE06-D3": -0.46, "ωB97M-V": -0.38}, {"member": "HfCl4", "note": "0.7 per nm²; no bond to the surface; in r²SCAN+rVV10 its class is unchecked against measurements; in CCSD(T) its class is unchecked against measurements", "CCSD(T)-corrected": -0.35, "RPA+rSE": -0.37, "RPA": -0.3, "r²SCAN+rVV10": -0.39, "rev-vdW-DF2": -0.34, "RPBE-D3": -0.42, "HSE06-D3": -0.56, "ωB97M-V": -0.44}], "agreement": {"margin": 0.05, "all methods": {"on_each_member's_sign": {"agree": 2, "disagree": 0}, "on_each_pair's_order": {"agree": 0, "disagree": 0, "too_close_to_tell": 1}}, "RPA+rSE against CCSD(T)-corrected": {"on_each_member's_sign": {"agree": 2, "disagree": 0}, "on_each_pair's_order": {"agree": 0, "disagree": 0, "too_close_to_tell": 1}, "mean_difference": -0.015, "mean_absolute_difference_as_percent_of_the_mean_size": 4.6, "mean_absolute_difference_in_changes_between_members_as_percent_of_their_mean_size": null}, "RPA against CCSD(T)-corrected": {"on_each_member's_sign": {"agree": 2, "disagree": 0}, "on_each_pair's_order": {"agree": 0, "disagree": 0, "too_close_to_tell": 1}, "mean_difference": 0.05, "mean_absolute_difference_as_percent_of_the_mean_size": 15.4, "mean_absolute_difference_in_changes_between_members_as_percent_of_their_mean_size": null}, "r²SCAN+rVV10 against CCSD(T)-corrected": {"on_each_member's_sign": {"agree": 2, "disagree": 0}, "on_each_pair's_order": {"agree": 0, "disagree": 0, "too_close_to_tell": 1}, "mean_difference": -0.04, "mean_absolute_difference_as_percent_of_the_mean_size": 12.3, "mean_absolute_difference_in_changes_between_members_as_percent_of_their_mean_size": null}, "rev-vdW-DF2 against CCSD(T)-corrected": {"on_each_member's_sign": {"agree": 2, "disagree": 0}, "on_each_pair's_order": {"agree": 0, "disagree": 0, "too_close_to_tell": 1}, "mean_difference": 0.005, "mean_absolute_difference_as_percent_of_the_mean_size": 1.5, "mean_absolute_difference_in_changes_between_members_as_percent_of_their_mean_size": null}, "RPBE-D3 against CCSD(T)-corrected": {"on_each_member's_sign": {"agree": 2, "disagree": 0}, "on_each_pair's_order": {"agree": 0, "disagree": 0, "too_close_to_tell": 1}, "mean_difference": -0.065, "mean_absolute_difference_as_percent_of_the_mean_size": 20.0, "mean_absolute_difference_in_changes_between_members_as_percent_of_their_mean_size": null}, "HSE06-D3 against CCSD(T)-corrected": {"on_each_member's_sign": {"agree": 2, "disagree": 0}, "on_each_pair's_order": {"agree": 0, "disagree": 0, "too_close_to_tell": 1}, "mean_difference": -0.185, "mean_absolute_difference_as_percent_of_the_mean_size": 56.9, "mean_absolute_difference_in_changes_between_members_as_percent_of_their_mean_size": null}, "ωB97M-V against CCSD(T)-corrected": {"on_each_member's_sign": {"agree": 2, "disagree": 0}, "on_each_pair's_order": {"agree": 0, "disagree": 0, "too_close_to_tell": 1}, "mean_difference": -0.085, "mean_absolute_difference_as_percent_of_the_mean_size": 26.2, "mean_absolute_difference_in_changes_between_members_as_percent_of_their_mean_size": null}}}]}